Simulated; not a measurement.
{"title": "Sn (adatom) + As (top layer) → Sn (top layer) + As (adatom), on Si(001)-2×1, with its top layer of As", "sort": "incorporation of an adatom", "process": "epitaxy on Si from the vapour, or its doping, pretreatment or contamination", "equation": "Sn (adatom) + As (top layer) → Sn (top layer) + As (adatom)", "surface": "Si(001)-2×1, with its top layer of As: rows of dimers, eight to a cell. It is clean.", "series": [{"series": "incorporation of an adatom, as the dopant changes (crystal: Si; face: (001)-2×1; cover: none; top layers: with its top layer of As)", "what_changes": "the dopant", "here": "Sn"}, {"series": "incorporation of an adatom, as the top layers change (dopant: Sn; crystal: Si; face: (001)-2×1; cover: none)", "what_changes": "the top layers", "here": "with its top layer of As"}], "method": {"slab": "The slab has 7 atomic layers, and was built at the bulk's r²SCAN+rVV10 lattice constants. Its lowest two layers are held, as is the underside's ending of H. The top's reconstruction and cover were chosen, and weren't tested against others. For this record DFT relaxed all but the 64 held atoms of the slab's 145 (SnSi₉₆As₁₆H₃₂), in a periodic cell of 15.37 by 15.37 Å at 90° (2.36 nm²) that is 25 Å high.", "dft": "Plane-wave PAW DFT in our DFT code, with a cutoff of 510 eV (around which the plane waves fade out), the single k-point (0.25, 0.25), Gaussian smearing of 0.02 eV and a dipole correction. Structures were converged on r²SCAN+rVV10's own forces, to 0.03 eV/Å unless a doubt says otherwise, by our optimiser, in which a learned potential only chooses the next point. Each energy is then a single point with a search for lower electronic states, magnetic ones included. The values in HSE06-D3(BJ), rev-vdW-DF2, RPBE and ωB97M-V are such single points on r²SCAN+rVV10's structures, and not those methods' own minima or saddles. RPBE has no dispersion term, so can put a state that dispersion binds, as it does a large adsorbed molecule, far too high.", "search": "Where a state's sites or forms were searched, that was done with the potential PET-MAD (PET-MAD-S 1.6, learned from r²SCAN without spin), with D3(BJ) added. DFT relaxed the lowest few, and its lowest is given, passing over any that were seen to have split or swapped atoms. A lower form may exist. Further starts, with the atom inside an opened dimer, were built by rule.", "warnings": "The optimiser's points go through the program's interface for dynamics, which can warn of a trajectory's energy whenever the search jumps to an unrelated structure. A real change of electronic state at a given structure shows against its single point, and is then listed as a doubt."}, "known_errors": ["This sort of energy hasn't been checked against measurements.", "On our structures, mostly of non-metals, VASP's single points repeated 133 of r²SCAN+rVV10's barriers to 0.008 eV on average (1% of their mean size), and 159 reaction energies to 0.012 eV (1%). A finer k-mesh moved such values by under 0.01 eV on average (under 1%), and by 0.17 eV at most.", "Energies are electronic ones, extrapolated to no smearing, with no zero-point, thermal or entropy terms and no spin–orbit coupling. They hold for this slab and coverage, and the slab's size wasn't varied for this case."], "doubts": ["Some of these results are doubtful; see the notes after them."], "values": [{"quantity": "incorporation energy", "definition": "The change in energy as an adatom of Sn and one As atom of the top layer swap roles, which is negative where that is favoured. Each adatom is in the lowest place that was found near the site, other than those in which it enters the lattice, which can be lower, and apart from any that only this narrow cell allows. The displaced atom is kept out of the dopant's own bonds to the layer below, where it can lie lower. No path between the two was calculated.", "eV": {"r²SCAN+rVV10": 0.76, "HSE06-D3(BJ)": 0.8, "rev-vdW-DF2": 0.95, "RPBE": 0.92}, "agreement": "The slab's 3 methods with dispersion agree on the sign, and span 0.19 eV, or 25% of r²SCAN+rVV10's value. RPBE, without dispersion, has the same sign as r²SCAN+rVV10."}], "states": {"about": "All of these are r²SCAN+rVV10's, unless a key names another method. An atom's number is its place in the cell, and a bonded neighbour is any atom within about 1.3 times the sum of the covalent radii, which at a saddle can be a mere contact. Bader's charges are left out where their basins were doubtful, and on a slab with covalent bonds between like atoms, where their signs can mislead. Löwdin's are on another scale, and are too positive by the electrons that their orbitals miss, as their mean shows. Atoms' moments are Hirshfeld's. A slab's gap and edges are those of the whole thin slab at its k-points, surface states and underside included, so they aren't the material's own. Those points omit Γ, so they can overstate even the slab's gap, and serve only to compare states. The dipole is the whole cell's, and is positive where its positive end is on top.", "each": [{"state": "Sn as an adatom", "formula": "SnSi₉₆As₁₆H₃₂", "forms_relaxed_by_dft": 8, "bonded_neighbours_Å": {"Sn145": "As11 2.69, As12 2.69", "As11": "Si23 2.41, Si27 2.42, Sn145 2.69"}, "loewdin_charges_e": {"Sn145": 0.39, "As11": -0.23, "mean of all atoms": 0.04}, "gap_eV": {"r²SCAN+rVV10": 1.32, "HSE06-D3(BJ)": 1.7}, "band_edges_from_the_vacuum_eV": {"r²SCAN+rVV10": {"highest_filled": -5.66, "lowest_empty": -4.33}, "HSE06-D3(BJ)": {"highest_filled": -5.84, "lowest_empty": -4.14}}, "dipole_e_Å": -0.44, "positions_Å": "As11 7.42 7.68 15.19; As12 11.80 7.68 15.19; Si23 7.78 5.77 13.76; Si27 7.75 9.60 13.75; Sn145 9.61 8.56 16.49"}, {"state": "Sn in the top layer, and the As atom that it displaced as an adatom nearby", "formula": "SnSi₉₆As₁₆H₃₂", "forms_relaxed_by_dft": 11, "bonded_neighbours_Å": {"As145": "As8 2.44, As7 2.44", "Sn11": "Si23 2.62, Si27 2.64, As12 2.72"}, "loewdin_charges_e": {"As145": 0.06, "Sn11": 0.23, "mean of all atoms": 0.04}, "moments_muB": {"cell": 0.0, "As145": -0.69, "Sn11": 0.51}, "gap_eV": {"r²SCAN+rVV10": 0.85, "HSE06-D3(BJ)": 1.16}, "band_edges_from_the_vacuum_eV": {"r²SCAN+rVV10": {"highest_filled": -5.58, "lowest_empty": -4.73}, "HSE06-D3(BJ)": {"highest_filled": -5.71, "lowest_empty": -4.56}}, "dipole_e_Å": -0.55, "positions_Å": "As7 7.50 3.72 15.21; As8 11.65 3.84 15.21; Sn11 8.48 7.64 15.23; As12 11.20 7.69 15.23; Si23 7.71 5.60 13.76; Si27 7.81 9.75 13.79; As145 9.56 4.24 16.41"}]}, "notes_on_the_results": {"doubts": ["The slab is bonded otherwise in the state “Sn in the top layer, and the As atom that it displaced as an adatom nearby” than in “Sn as an adatom” (As7–As8 parted), so the energy between them includes that rebuilding."]}, "run_times": ["relaxations with the learned potential PET-MAD and D3(BJ), 2 runs (145 atoms): 252 to 575 s each on 8 vCPUs (AMD EPYC).", "r²SCAN+rVV10 relaxation in our DFT code, with the learned potential PET-MAD choosing the steps, 23 runs (145 atoms): 101 to 1,178 s each on 16 vCPUs (AMD EPYC, Intel Xeon).", "r²SCAN+rVV10 single point in our DFT code, with a search for lower electronic states, 23 runs (145 atoms): 134 to 913 s each on 16 vCPUs (AMD EPYC, AMD EPYC 9755, Intel Xeon, Intel Xeon 6975P-C).", "rev-vdW-DF2 single point in our DFT code, with a search for lower electronic states, 2 runs (145 atoms): 79 to 276 s each on 16 vCPUs (AMD EPYC, Intel Xeon 6975P-C).", "RPBE single point in our DFT code, with a search for lower electronic states, 2 runs (145 atoms): 231 to 629 s each on 16 vCPUs (Intel Xeon).", "HSE06-D3(BJ) single point in our DFT code, with a search for lower electronic states (145 atoms): 905 s on 16 vCPUs (Intel Xeon).", "a run of our DFT code that needed more memory (145 atoms): 1,773 s on 16 vCPUs (AMD EPYC).", "ωB97M-V single point in our DFT code, with a search for lower electronic states (145 atoms): 77 s on one H100.", "HSE06-D3(BJ) single point in our DFT code, with a search for lower electronic states (145 atoms): 29 s on one H100."]}